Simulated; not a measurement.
{"series": "Wet etching by OH⁻, with 3 further water molecules: Si–OSiH₃, with OH or OSiH₃ on the centre", "what_changes": "the number of OSiH₃ groups on the centre", "about": "These values are gathered from the members' own records, and the series may have further members that aren't given here. A pair of members is compared in the methods that have both. The methods disagree on it if two put it in opposite orders, each by more than any stated margin, and it's otherwise too close to tell if one is within that margin. Signs are counted likewise. A percentage is null where the mean size is within the margin. Agreement between methods doesn't show that they're right.", "quantities": [{"quantity": "the free-energy barrier at 25 °C, in kJ/mol, as the largest rise from the separate reactants, their complex or an intermediate", "methods_and_checks": ["Each cluster is a free molecule, whose name gives the bond that breaks after a dash, or as atoms 1 and 2 of its SMILES, and one step's rate isn't a film's etch rate. The functionals' values are def2-TZVPD single points by PySCF 2.15.1, in SMD water unless another continuum is named, on B3LYP-D4's structures, which a learned potential proposed, and with B3LYP-D4's vibrations. Any CCSD(T) is Psi4 1.11's DLPNO, with MP2's correction to the basis limit and ωB97M-V's solvation. The separate reactants are the cluster alone, and the etchant with its waters, each at 1 mol/L but for water, which is pure. Every method's barrier is along the path whose top is the lowest found by ωB97M-V, though it may start from a minimum beside that path, and every method's highest free energy is on that same path, which needn't be the lowest by the other methods. These calculations missed their check against measurements. ωB97M-V's barriers are 13 kJ/mol (17%) off on average for molecules in water, and order 49 of 53 clearly different pairs rightly, but its differences are about as far off as the measured ones are large. Against films' etch rates it's 27 kJ/mol (30%) off for Si, Ge and their compounds, and 44 (54%) too low for metals' oxides. It orders only 24 of 35 clear pairs of films rightly, and wrongly makes nitride faster than silica in dilute HF, and Ge slower than Si in H₂O₂.", "Water's own path also runs in such a bath, so a barrier above water's doesn't mean that this etchant slows the step."], "members": [{"member": "Si(OH)₃–OSiH₃", "note": "Associative.", "ωB97M-V": 55.4, "PBE0-D3(BJ)": 64.0, "LC-ωPBE-D3(BJ)": 59.8, "ωB97M-V in C-PCM": 52.2}, {"member": "Si(OSiH₃)(OH)₂–OSiH₃", "note": "Associative.", "ωB97M-V": 53.6, "PBE0-D3(BJ)": 62.0, "r²SCAN-D4": 54.5, "LC-ωPBE-D3(BJ)": 58.4, "CCSD(T)": 58.4, "ωB97M-V in C-PCM": 51.9}, {"member": "Si(OSiH₃)₂(OH)–OSiH₃", "note": "Associative.", "ωB97M-V": 71.8, "PBE0-D3(BJ)": 75.4, "r²SCAN-D4": 68.4, "LC-ωPBE-D3(BJ)": 73.8, "CCSD(T)": 80.3, "ωB97M-V in C-PCM": 63.9}, {"member": "Si(OSiH₃)₃–OSiH₃", "note": "Associative.", "ωB97M-V": 54.2, "PBE0-D3(BJ)": 63.3, "r²SCAN-D4": 52.7, "LC-ωPBE-D3(BJ)": 62.9, "ωB97M-V in C-PCM": 53.9}]}, {"quantity": "the path's highest free energy above the separate reactants at 25 °C, in kJ/mol", "methods_and_checks": ["Each cluster is a free molecule, whose name gives the bond that breaks after a dash, or as atoms 1 and 2 of its SMILES, and one step's rate isn't a film's etch rate. The functionals' values are def2-TZVPD single points by PySCF 2.15.1, in SMD water unless another continuum is named, on B3LYP-D4's structures, which a learned potential proposed, and with B3LYP-D4's vibrations. Any CCSD(T) is Psi4 1.11's DLPNO, with MP2's correction to the basis limit and ωB97M-V's solvation. The separate reactants are the cluster alone, and the etchant with its waters, each at 1 mol/L but for water, which is pure. Every method's barrier is along the path whose top is the lowest found by ωB97M-V, though it may start from a minimum beside that path, and every method's highest free energy is on that same path, which needn't be the lowest by the other methods. These calculations missed their check against measurements. ωB97M-V's barriers are 13 kJ/mol (17%) off on average for molecules in water, and order 49 of 53 clearly different pairs rightly, but its differences are about as far off as the measured ones are large. Against films' etch rates it's 27 kJ/mol (30%) off for Si, Ge and their compounds, and 44 (54%) too low for metals' oxides. It orders only 24 of 35 clear pairs of films rightly, and wrongly makes nitride faster than silica in dilute HF, and Ge slower than Si in H₂O₂.", "Water's own path also runs in such a bath, so a barrier above water's doesn't mean that this etchant slows the step."], "members": [{"member": "Si(OH)₃–OSiH₃", "ωB97M-V": 37.4, "PBE0-D3(BJ)": 42.7, "LC-ωPBE-D3(BJ)": 46.1, "CCSD(T)": 41.6, "ωB97M-V in C-PCM": 31.7}, {"member": "Si(OSiH₃)(OH)₂–OSiH₃", "ωB97M-V": 38.5, "PBE0-D3(BJ)": 44.6, "r²SCAN-D4": 33.3, "LC-ωPBE-D3(BJ)": 48.9, "CCSD(T)": 46.1, "ωB97M-V in C-PCM": 34.5}, {"member": "Si(OSiH₃)₂(OH)–OSiH₃", "PBE0-D3(BJ)": 51.6, "r²SCAN-D4": 41.7, "LC-ωPBE-D3(BJ)": 54.1, "CCSD(T)": 57.3, "ωB97M-V in C-PCM": 40.8}, {"member": "Si(OSiH₃)₃–OSiH₃", "ωB97M-V": 54.2, "PBE0-D3(BJ)": 63.3, "r²SCAN-D4": 52.7, "LC-ωPBE-D3(BJ)": 62.9, "ωB97M-V in C-PCM": 53.9}]}]}